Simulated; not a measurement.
{"series": "Paramagnetic pairs with Mg on a site of Ti in anatase TiO₂, at the charge 0", "what_changes": "its partner (a small v is a vacancy)", "about": "These values are gathered from the members' own records, and the series may have further members that aren't given here. A pair of members is compared in the methods that have both. The methods disagree on it if two put it in opposite orders, each by more than any stated margin, and it's otherwise too close to tell if one is within that margin. Signs are counted likewise. A percentage is null where the mean size is within the margin. Agreement between methods doesn't show that they're right.", "quantities": [{"quantity": "the principal hyperfine coupling of ¹⁷O, for the shell and along the axis where it's largest in HSE06, in MHz", "methods_and_checks": ["These are calculated by DFT in VASP, in HSE06, a dielectric-dependent PBE0, r²SCAN and PBEsol, all at HSE06's static structure, with no spin–orbit coupling. Even in the hybrids, a small isotropic part can be off by tens of per cent or more for that reason, as each record's tests on radicals show. Each cell has one k-point. For the same spin density a coupling goes as 1/S. Against measured couplings, HSE06's median error in size was 7% for nuclei other than transition-metal guests' own, which passed our check, and 39% for those, which missed it: d³ and d⁵ ions were too small, and the d⁷ and d⁸ ions of Co, Ni and Cu too large."], "members": [{"member": "F_O, S = 1/2", "note": "never the lowest charge", "HSE06": -310.0, "DD-PBE0": -295.0, "r²SCAN": -346.0, "PBEsol": -233.0}, {"member": "H_i, S = 1/2", "note": "never the lowest charge", "HSE06": -310.0, "DD-PBE0": -295.0, "r²SCAN": -346.0, "PBEsol": -233.0}, {"member": "N_O, S = 1/2", "HSE06": -139.0, "DD-PBE0": -133.0, "r²SCAN": -150.0, "PBEsol": -120.0}], "agreement": {"margin": 1.0, "all methods": {"on_each_member's_sign": {"agree": 3, "disagree": 0}, "on_each_pair's_order": {"agree": 2, "disagree": 0, "too_close_to_tell": 1}}, "DD-PBE0 against HSE06": {"on_each_member's_sign": {"agree": 3, "disagree": 0}, "on_each_pair's_order": {"agree": 2, "disagree": 0, "too_close_to_tell": 1}, "mean_difference": 12.0, "mean_absolute_difference_as_percent_of_the_mean_size": 4.7, "mean_absolute_difference_in_changes_between_members_as_percent_of_their_mean_size": 5.3}, "r²SCAN against HSE06": {"on_each_member's_sign": {"agree": 3, "disagree": 0}, "on_each_pair's_order": {"agree": 2, "disagree": 0, "too_close_to_tell": 1}, "mean_difference": -27.7, "mean_absolute_difference_as_percent_of_the_mean_size": 10.9, "mean_absolute_difference_in_changes_between_members_as_percent_of_their_mean_size": 14.6}, "PBEsol against HSE06": {"on_each_member's_sign": {"agree": 3, "disagree": 0}, "on_each_pair's_order": {"agree": 2, "disagree": 0, "too_close_to_tell": 1}, "mean_difference": 57.7, "mean_absolute_difference_as_percent_of_the_mean_size": 22.8, "mean_absolute_difference_in_changes_between_members_as_percent_of_their_mean_size": 33.9}}}, {"quantity": "the principal hyperfine coupling of ⁴⁷Ti, for the shell and along the axis where it's largest in HSE06, in MHz", "methods_and_checks": ["These are calculated by DFT in VASP, in HSE06, a dielectric-dependent PBE0, r²SCAN and PBEsol, all at HSE06's static structure, with no spin–orbit coupling. Even in the hybrids, a small isotropic part can be off by tens of per cent or more for that reason, as each record's tests on radicals show. Each cell has one k-point. For the same spin density a coupling goes as 1/S. Against measured couplings, HSE06's median error in size was 7% for nuclei other than transition-metal guests' own, which passed our check, and 39% for those, which missed it: d³ and d⁵ ions were too small, and the d⁷ and d⁸ ions of Co, Ni and Cu too large."], "members": [{"member": "F_O, S = 1/2", "note": "never the lowest charge", "HSE06": 3.58, "DD-PBE0": 3.27, "r²SCAN": 5.33, "PBEsol": 2.88}, {"member": "H_i, S = 1/2", "note": "never the lowest charge", "HSE06": 3.62, "DD-PBE0": 3.29, "r²SCAN": 5.35, "PBEsol": 2.89}, {"member": "N_O, S = 1/2", "HSE06": 4.48, "DD-PBE0": 4.22, "r²SCAN": 6.16, "PBEsol": 4.14}], "agreement": {"margin": 1.0, "all methods": {"on_each_member's_sign": {"agree": 3, "disagree": 0}, "on_each_pair's_order": {"agree": 0, "disagree": 0, "too_close_to_tell": 3}}, "DD-PBE0 against HSE06": {"on_each_member's_sign": {"agree": 3, "disagree": 0}, "on_each_pair's_order": {"agree": 0, "disagree": 0, "too_close_to_tell": 3}, "mean_difference": -0.3, "mean_absolute_difference_as_percent_of_the_mean_size": 7.7, "mean_absolute_difference_in_changes_between_members_as_percent_of_their_mean_size": null}, "r²SCAN against HSE06": {"on_each_member's_sign": {"agree": 3, "disagree": 0}, "on_each_pair's_order": {"agree": 0, "disagree": 0, "too_close_to_tell": 3}, "mean_difference": 1.72, "mean_absolute_difference_as_percent_of_the_mean_size": 44.2, "mean_absolute_difference_in_changes_between_members_as_percent_of_their_mean_size": null}, "PBEsol against HSE06": {"on_each_member's_sign": {"agree": 3, "disagree": 0}, "on_each_pair's_order": {"agree": 0, "disagree": 0, "too_close_to_tell": 3}, "mean_difference": -0.59, "mean_absolute_difference_as_percent_of_the_mean_size": 15.2, "mean_absolute_difference_in_changes_between_members_as_percent_of_their_mean_size": null}}}]}